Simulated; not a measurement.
{"formula": "K3NaP2O7", "space_group": "C222_1", "property": "orbital make-up of the electronic states", "method": {"name": "r²SCAN, with Löwdin's projections of the states", "program": "our DFT code", "known_error": "In our tests on 61 crystals, our DFT code and VASP agreed within 0.05 eV on a centre and 1 point on a share nine times in ten, but another choice of orbitals often changes a share by 10 to 60% of itself, and typically moves a centre by 0.1 eV, or by 0.3 for an early metal's d and 0.7 for a metal's p."}, "notes": ["Our DFT code projects the states on free atoms' orbitals, made orthogonal by Löwdin's method, and our own script averages over energy, so counts and shares are approximate.", "A shell's centre is the mean energy of the middle 80% of its filled states, over all its element's atoms, and its marks are the means around their 10% and 90% points. Its count includes its share of the bonds, so a formally empty shell has one too.", "What a shell has below the lowest energy that is counted, as in the 2s bands of N, O and F, is left out, so its count can be short.", "Energies are from the valence-band top, and states are counted down to −12 eV, or −17 for K 3p. A shell may have gaps between its marks, so its centre is a mean and needn't be a level. Weight in a distant band can pull a mark far out, and the centre too.", "The shares of the highest filled and the lowest empty state are means over any states that are degenerate with them. Those within 0.3 eV can differ, since a flatter band nearby can outweigh that state.", "The remaining notes are on the crystal's structure and ground state.", "The gap in r²SCAN is typically 20 to 30% too narrow, by our tests."], "caution": "Some of these results are doubtful; see the notes after them.", "values": {"filled_shells": {"K 3p": {"electrons_per_atom": 6.0, "centre_eV": -11.43, "lower_mark_eV": -11.6, "upper_mark_eV": -11.3}, "P 3p": {"electrons_per_atom": 1.1, "centre_eV": -4.58, "lower_mark_eV": -8.3, "upper_mark_eV": -2.3}, "O 2p": {"electrons_per_atom": 5.1, "centre_eV": -2.23, "lower_mark_eV": -5.6, "upper_mark_eV": -0.2}}, "shares_within_0.3_eV_of_the_valence_band_top_percent": {"O 2p": 98, "the rest": 2}, "shares_within_0.3_eV_of_the_conduction_band_bottom_percent": {"O 2p": 2, "the rest": 98}, "shares_of_the_highest_filled_state_percent": {"O 2p": 99, "the rest": 1}, "shares_of_the_lowest_empty_state_percent": {"the rest": 100}}, "structure": {"cell": {"a": 6.062, "b": 9.884, "c": 13.491}, "sites": [["K", "4a", 0.1169, 0, 0], ["K", "8c", 0.1002, 0.3442, 0.1144], ["Na", "4b", 0, 0.9956, 0.25], ["P", "8c", 0.1099, 0.3154, 0.8507], ["O", "4b", 0, 0.6189, 0.25], ["O", "8c", 0.0681, 0.3269, 0.5706], ["O", "8c", 0.1789, 0.1709, 0.8275], ["O", "8c", 0.1919, 0.0938, 0.3715]], "relaxed_in": "r²SCAN", "starting_structure": "a guess, made by putting other elements into another crystal's structure, and relaxing or resizing it with learned potentials"}, "ground_state": {"method": "r²SCAN", "program": "our DFT code", "energy_above_hull_meV_per_atom": 0, "magnetic_order": "none"}, "notes_on_the_results": {"notes": ["The highest energy at which K 3p holds most of the states is −11.22 eV, and the next band begins 2.00 eV above that.", "The rest of the states lies in shells that aren't named, such as most elements' outer s, or in no orbital, as between the atoms. At the conduction-band bottom it is so large that the named shells are a poor description. Most metals' empty p shells aren't projected on, so their neighbours' counts and shares take in part of that weight."]}, "run_times": {"this_property": ["Our DFT code, r²SCAN single point with density of states (26 atoms, 75 k-points, 605-point k-mesh for the density of states): 2.0 min on 16 vCPUs (Intel Xeon)."]}}